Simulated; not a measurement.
{"material": "perovskite SrTiO₃ with 4 Zr for Ti in 8 formula units, with its cations in a quasi-random order, stress-free", "wanted": "its energy against competing phases", "series": ["perovskite SrTiO₃ with n times 1 Zr for Ti, with its cations in a quasi-random order, stress-free: the share changes", "perovskite SrTiO₃ with 4 M for Ti in 8 formula units, with its cations in a quasi-random order, stress-free: M changes", "perovskite ATiO₃ with 4 Zr for Ti in 8 formula units, with its cations in a quasi-random order, stress-free: A changes"], "method": "Plane-wave PAW DFT in VASP 6.6.1 (a patched build, r10), at 0 K and without spin, in a neutral periodic cell, Sr₈Ti₄Zr₄O₂₄. It has a cutoff of 600 eV, mostly the GW potentials, a correction for Pulay stress, and 8 k-points, moved a quarter of a step off Γ. Its cations' order is the one in that cell whose pair correlations are nearest to a random alloy's. The learned potential PET-MAD searched for distortions from 34 shaken starts, and PBEsol relaxed its lowest 3 minima and went on from the lowest. As the cell repeats, its added Zr atoms form an endless network of sites under 4 Å apart. Each functional relaxed the atoms and the lattice itself, and went on downhill wherever a vibration at Γ was unstable, alone or with a strain, whose stiffness was taken from the learned potential. So only distortions with this cell's period were tried. Each other phase has its own search and relaxations, in a cell and on a k-mesh of its own. HSE06's energies are for the r²SCAN+rVV10 structures, as PBEsol's on a fine k-mesh plus the hybrid's change from it on a coarse one.", "definitions": "A formula unit is that of the undoped host, SrTiO₃, with its share of any added or missing atoms. Energies have no zero-point or thermal part, and no surfaces. A cell's framework is the bonds of the cations on Ti's sites, up to 1.3 times each one's mean length. The cell counts as its phase while it keeps most of the ideal framework's bonds, gains few others, and keeps roughly its shape, so it may be tilted, distorted, or rebuilt around a dopant. Coordinations are Hoppe's effective ones. Other compounds of these elements, which weren't tried, may lie lower.", "known_errors": ["These energies have no check against measurements for such oxides.", "In four cases, finer k-meshes moved these energies by up to 1.5 meV per formula unit (6% of that difference), and HSE06's by up to 4 meV (1% of that one).", "A doped cell is one arrangement, and not an average over them. So the arrangement, and the cell's shape, can decide the sign of a change, and of a trend with the share.", "The learned potential slightly favours polar forms. Of the first 135 cells that were searched again from another seed, two ended lower, by 1 and 4 meV per formula unit. "], "a_formula_unit_could_split_into": {"perovskite SrTiO₃": 0.5, "perovskite SrZrO₃": 0.5}, "its energy over the compounds into which it could split, in meV per formula unit": {"r²SCAN+rVV10": 93.1, "PBEsol": 86.5, "LDA": 99.7, "HSE06": 88.6, "methods_agree_on_the_sign": "yes"}, "each_phase_in_r²SCAN+rVV10": {"perovskite": {"space_group": "Cc", "a_b_c_A": [4.018, 4.018, 3.983], "volume_per_formula_unit_A3": 64.32, "mean_bond_A_and_coordination": {"Sr": [2.72, 9.6], "Ti": [1.951, 5.5], "Zr": [2.076, 6.0]}, "framework's_bonds": {"ideal": 48, "lost": 0, "new": 0}, "largest_shift_from_an_ideal_site_A": 0.53, "HSE06_gap_eV": 4.15}, "perovskite SrTiO₃": {"space_group": "Cc", "a_b_c_A": [3.899, 3.899, 3.894], "volume_per_formula_unit_A3": 59.2, "mean_bond_A_and_coordination": {"Sr": [2.743, 11.7], "Ti": [1.949, 5.9]}, "framework's_bonds": {"ideal": 24, "lost": 0, "new": 0}, "largest_shift_from_an_ideal_site_A": 0.13, "HSE06_gap_eV": 3.49}, "perovskite SrZrO₃": {"space_group": "Pnma", "a_b_c_A": [4.103, 4.103, 4.095], "volume_per_formula_unit_A3": 68.93, "mean_bond_A_and_coordination": {"Sr": [2.671, 7.8], "Zr": [2.097, 6.0]}, "framework's_bonds": {"ideal": 24, "lost": 0, "new": 0}, "largest_shift_from_an_ideal_site_A": 0.45, "HSE06_gap_eV": 5.35}}, "run_times": ["a search with the learned potential PET-MAD, 4 runs (20 to 40 atoms): 70 to 636 s each on 16 vCPUs (AMD EPYC).", "PBEsol relaxation in VASP, 8 runs (40 atoms): 179 to 1,276 s each on 32 vCPUs (AMD EPYC, Intel Xeon).", "PBEsol forces on displaced atoms in VASP, 7 runs (40 atoms): 1,206 to 2,509 s each on 32 vCPUs (AMD EPYC, Intel Xeon).", "r²SCAN+rVV10 relaxation in VASP, 2 runs (40 atoms): 910 to 1,202 s each on 32 vCPUs (Intel Xeon).", "PBEsol permittivity and Born charges by perturbation theory in VASP, 2 runs (40 atoms): 2,009 to 2,160 s each on 32 vCPUs (AMD EPYC).", "r²SCAN+rVV10 forces on displaced atoms in VASP, 5 runs (40 atoms): 808 to 1,403 s each on 32 vCPUs (AMD EPYC).", "r²SCAN+rVV10 relaxation under constant forces in VASP, 7 runs (40 atoms): 485 to 2,072 s each on 32 vCPUs (AMD EPYC, Intel Xeon).", "r²SCAN+rVV10 levels on a fine mesh in VASP (40 atoms): 1,063 s on 32 vCPUs (AMD EPYC).", "PBEsol relaxation under constant forces in VASP, 4 runs (40 atoms): 328 to 1,275 s each on 32 vCPUs (AMD EPYC).", "PBEsol levels on a fine mesh in VASP, 2 runs (40 atoms): 360 to 568 s each on 32 vCPUs (AMD EPYC, Intel Xeon).", "LDA relaxation in VASP (40 atoms): 274 s on 32 vCPUs (Intel Xeon).", "LDA forces on displaced atoms in VASP, 3 runs (40 atoms): 459 to 928 s each on 32 vCPUs (AMD EPYC, Intel Xeon).", "LDA permittivity and Born charges by perturbation theory in VASP (40 atoms): 2,205 s on 32 vCPUs (AMD EPYC).", "LDA relaxation under constant forces in VASP, 3 runs (40 atoms): 412 to 1,271 s each on 32 vCPUs (AMD EPYC).", "LDA levels on a fine mesh in VASP (40 atoms): 809 s on 32 vCPUs (AMD EPYC).", "HSE06 single point in VASP, 3 runs (20 to 40 atoms): 371 to 1,355 s each on 32 vCPUs (AMD EPYC).", "dielectric-dependent hybrid single point in VASP (40 atoms): 1,010 s on 32 vCPUs (AMD EPYC).", "PBEsol relaxation in VASP, 4 runs (20 atoms): 110 to 316 s each on 16 vCPUs (AMD EPYC).", "PBEsol forces on displaced atoms in VASP, 4 runs (20 atoms): 511 to 1,289 s each on 16 vCPUs (AMD EPYC, Intel Xeon).", "r²SCAN+rVV10 relaxation in VASP, 3 runs (20 atoms): 293 to 1,237 s each on 16 vCPUs (AMD EPYC).", "PBEsol permittivity and Born charges by perturbation theory in VASP, 2 runs (20 atoms): 721 to 1,308 s each on 16 vCPUs (AMD EPYC).", "r²SCAN+rVV10 forces on displaced atoms in VASP, 5 runs (20 atoms): 593 to 840 s each on 16 vCPUs (AMD EPYC, Intel Xeon).", "LDA relaxation in VASP, 2 runs (20 atoms): 265 to 856 s each on 16 vCPUs (AMD EPYC).", "LDA forces on displaced atoms in VASP, 4 runs (20 atoms): 135 to 689 s each on 16 vCPUs (AMD EPYC).", "PBEsol levels on a fine mesh in VASP, 2 runs (20 atoms): 176 to 223 s each on 16 vCPUs (AMD EPYC)."]}